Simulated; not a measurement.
{"series": "Ordered monolayers: R–SO₃H → RSO₃* + H*; bare MgO(100); 3.25 molecules per nm²", "what_changes": "the tail", "about": "These values are gathered from the members' own records, and the series may have further members that aren't given here. A pair of members is compared in the methods that have both. The methods disagree on it if two put it in opposite orders, each by more than any stated margin, and it's otherwise too close to tell if one is within that margin. Signs are counted likewise. A percentage is null where the mean size is within the margin. Agreement between methods doesn't show that they're right.", "quantities": [{"quantity": "the energy of the equation, per molecule, in eV", "members": [{"member": "R = butyl", "rev-vdW-DF2": -2.3, "r²SCAN+rVV10": -2.57, "optB88-vdW": -2.57, "BEEF-vdW": -2.08}, {"member": "R = phenyl", "rev-vdW-DF2": -2.27, "r²SCAN+rVV10": -2.55, "optB88-vdW": -2.53, "BEEF-vdW": -2.06}, {"member": "R = octyl", "rev-vdW-DF2": -2.62, "r²SCAN+rVV10": -2.87, "optB88-vdW": -3.03, "BEEF-vdW": -2.37}, {"member": "R = 1H,1H,2H,2H-perfluorodecyl", "rev-vdW-DF2": -2.69, "r²SCAN+rVV10": -3.13, "optB88-vdW": -3.3, "BEEF-vdW": -2.71}, {"member": "R = dodecyl", "rev-vdW-DF2": -2.89, "r²SCAN+rVV10": -3.16, "optB88-vdW": -3.44, "BEEF-vdW": -2.55}, {"member": "R = octadecyl", "rev-vdW-DF2": -3.43, "r²SCAN+rVV10": -3.7, "optB88-vdW": -4.2, "BEEF-vdW": -2.96}], "agreement": {"margin": 0.1, "r²SCAN+rVV10 against rev-vdW-DF2": {"on_each_member's_sign": {"agree": 6, "disagree": 0}, "on_each_pair's_order": {"agree": 12, "disagree": 0, "too_close_to_tell": 3}, "mean_difference": -0.297, "mean_absolute_difference_as_percent_of_the_mean_size": 11.0, "mean_absolute_difference_in_changes_between_members_as_percent_of_their_mean_size": 12.8}, "optB88-vdW against rev-vdW-DF2": {"on_each_member's_sign": {"agree": 6, "disagree": 0}, "on_each_pair's_order": {"agree": 13, "disagree": 0, "too_close_to_tell": 2}, "mean_difference": -0.478, "mean_absolute_difference_as_percent_of_the_mean_size": 17.7, "mean_absolute_difference_in_changes_between_members_as_percent_of_their_mean_size": 48.6}, "BEEF-vdW against rev-vdW-DF2": {"on_each_member's_sign": {"agree": 6, "disagree": 0}, "on_each_pair's_order": {"agree": 12, "disagree": 1, "too_close_to_tell": 2}, "mean_difference": 0.245, "mean_absolute_difference_as_percent_of_the_mean_size": 9.3, "mean_absolute_difference_in_changes_between_members_as_percent_of_their_mean_size": 37.6}}}, {"quantity": "the change of work function, in eV"}]}